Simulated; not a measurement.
{"series": "added HX (7.8 per nm², or 3/2 for each (1×1) cell of the unreconstructed face), on bare anatase TiO₂(101)", "what_changes": "the halogen X", "about": "These values are gathered from the members' own records, and the series may have further members that aren't given here. A pair of members is compared in the methods that have both. The methods disagree on it if two put it in opposite orders, each by more than any stated margin, and it's otherwise too close to tell if one is within that margin. Signs are counted likewise. A percentage is null where the mean size is within the margin. Agreement between methods doesn't show that they're right.", "quantities": [{"quantity": "the mean energy of HX(g) → HX(surface, split or whole), in eV", "methods_and_checks": ["r²SCAN+rVV10, on the lowest structures that a search on learned potentials and DFT's relaxations found. A mean or a change counts from the starting surface. RPBE, rev-vdW-DF2 and HSE06 are single points on the r²SCAN+rVV10 structures and lattice, and of those only rev-vdW-DF2 has dispersion. The cell keeps the untreated lattice, so a modified layer can be strained. Energies have no zero-point, thermal or spin–orbit terms, and none is a barrier. These values haven't been checked against measurements."], "members": [{"member": "F", "note": "Back bonds broken in the cell: 6. Added atoms that lie beneath a neighbour, other than H on N, O or a halogen: 0. Still whole: 0 of the 9 HF. Formed, and still on the surface: 2 H₂O and 1 H₃O⁺.", "r²SCAN+rVV10": -1.27, "RPBE": -0.74, "rev-vdW-DF2": -1.1, "HSE06": -1.04}, {"member": "Cl", "note": "Back bonds broken in the cell: 2. Added atoms that lie beneath a neighbour, other than H on N, O or a halogen: 0. Still whole: 2 of the 9 HCl. Formed, and still on the surface: 1 H₂O.", "r²SCAN+rVV10": -0.98, "RPBE": -0.32, "rev-vdW-DF2": -0.83, "HSE06": -0.7}, {"member": "Br", "note": "Back bonds broken in the cell: 2. Added atoms that lie beneath a neighbour, other than H on N, O or a halogen: 0. Still whole: 2 of the 9 HBr. Formed, and still on the surface: 1 H₂O.", "r²SCAN+rVV10": -0.99, "RPBE": -0.27, "rev-vdW-DF2": -0.84, "HSE06": -0.67}], "agreement": {"margin": 0.03, "all methods": {"on_each_member's_sign": {"agree": 3, "disagree": 0}, "on_each_pair's_order": {"agree": 2, "disagree": 0, "too_close_to_tell": 1}}, "RPBE against r²SCAN+rVV10": {"on_each_member's_sign": {"agree": 3, "disagree": 0}, "on_each_pair's_order": {"agree": 2, "disagree": 0, "too_close_to_tell": 1}, "mean_difference": 0.637, "mean_absolute_difference_as_percent_of_the_mean_size": 59.0, "mean_absolute_difference_in_changes_between_members_as_percent_of_their_mean_size": 65.5}, "rev-vdW-DF2 against r²SCAN+rVV10": {"on_each_member's_sign": {"agree": 3, "disagree": 0}, "on_each_pair's_order": {"agree": 2, "disagree": 0, "too_close_to_tell": 1}, "mean_difference": 0.157, "mean_absolute_difference_as_percent_of_the_mean_size": 14.5, "mean_absolute_difference_in_changes_between_members_as_percent_of_their_mean_size": 6.9}, "HSE06 against r²SCAN+rVV10": {"on_each_member's_sign": {"agree": 3, "disagree": 0}, "on_each_pair's_order": {"agree": 2, "disagree": 0, "too_close_to_tell": 1}, "mean_difference": 0.277, "mean_absolute_difference_as_percent_of_the_mean_size": 25.6, "mean_absolute_difference_in_changes_between_members_as_percent_of_their_mean_size": 31.0}}}, {"quantity": "the rise of the vacuum level over the slab's inside, in eV", "methods_and_checks": ["r²SCAN+rVV10, on the lowest structures that a search on learned potentials and DFT's relaxations found. A mean or a change counts from the starting surface. RPBE, rev-vdW-DF2 and HSE06 are single points on the r²SCAN+rVV10 structures and lattice, and of those only rev-vdW-DF2 has dispersion. The cell keeps the untreated lattice, so a modified layer can be strained. Energies have no zero-point, thermal or spin–orbit terms, and none is a barrier. These values haven't been checked against measurements. A rebuilt layer's shift of levels depends on the structure that its search ended in, which all the methods share. In 76 such layers a second search moved it by a mean 22% (0.24 eV) in r²SCAN+rVV10, and by up to 2 eV, with a change of sign. It moved 78 plain overlayers' shifts by a mean 4%, and seven of those by 0.05 to 0.5 eV."], "members": [{"member": "F", "r²SCAN+rVV10": 0.4, "RPBE": 0.37, "rev-vdW-DF2": 0.32, "HSE06": 0.51}, {"member": "Cl", "r²SCAN+rVV10": 0.97, "RPBE": 0.96, "rev-vdW-DF2": 0.81, "HSE06": 1.05}, {"member": "Br", "r²SCAN+rVV10": 1.02, "RPBE": 0.97, "rev-vdW-DF2": 0.8, "HSE06": 1.13}], "agreement": {"margin": 0.03, "all methods": {"on_each_member's_sign": {"agree": 3, "disagree": 0}, "on_each_pair's_order": {"agree": 2, "disagree": 0, "too_close_to_tell": 1}}, "RPBE against r²SCAN+rVV10": {"on_each_member's_sign": {"agree": 3, "disagree": 0}, "on_each_pair's_order": {"agree": 2, "disagree": 0, "too_close_to_tell": 1}, "mean_difference": -0.03, "mean_absolute_difference_as_percent_of_the_mean_size": 3.8, "mean_absolute_difference_in_changes_between_members_as_percent_of_their_mean_size": 6.5}, "rev-vdW-DF2 against r²SCAN+rVV10": {"on_each_member's_sign": {"agree": 3, "disagree": 0}, "on_each_pair's_order": {"agree": 2, "disagree": 0, "too_close_to_tell": 1}, "mean_difference": -0.153, "mean_absolute_difference_as_percent_of_the_mean_size": 19.2, "mean_absolute_difference_in_changes_between_members_as_percent_of_their_mean_size": 22.6}, "HSE06 against r²SCAN+rVV10": {"on_each_member's_sign": {"agree": 3, "disagree": 0}, "on_each_pair's_order": {"agree": 3, "disagree": 0}, "mean_difference": 0.1, "mean_absolute_difference_as_percent_of_the_mean_size": 12.6, "mean_absolute_difference_in_changes_between_members_as_percent_of_their_mean_size": 4.8}}}, {"quantity": "the energy to take off TiX₄(g), in eV", "methods_and_checks": ["r²SCAN+rVV10. Each value is one local removal from the lowest structure that a search found, with ligands from within 5 Å. What stays behind was only relaxed, so a value is an upper bound, and can jump by several eV between members with the atom that was within reach and how well its hole heals. All the methods share those structures, so their agreement doesn't make such a jump a trend in etching. None has been checked against a measurement. RPBE, rev-vdW-DF2 and HSE06 are single points on the r²SCAN+rVV10 structures and lattice, and of those only rev-vdW-DF2 has dispersion. The cell keeps the untreated lattice, so a modified layer can be strained. Energies have no zero-point, thermal or spin–orbit terms, and none is a barrier."], "members": [{"member": "F", "note": "Bonds cut: 3 Ti–F and 5 Ti–O. It had 1 of its 4 ligands, and took 3 from other atoms.", "r²SCAN+rVV10": 3.74, "RPBE": 1.31, "rev-vdW-DF2": 3.05, "HSE06": 2.91}, {"member": "Cl", "note": "Bonds cut: 2 Cl–H, 1 Ti–Cl and 5 Ti–O. It had 1 of its 4 ligands, and took 3 from other atoms. With the rest in its lowest known form it would be 2.03 eV in r²SCAN+rVV10.", "r²SCAN+rVV10": 2.55, "RPBE": 0.15, "rev-vdW-DF2": 2.16, "HSE06": 1.46}, {"member": "Br", "note": "Bonds cut: 5 Ti–O, 2 Br–H and 1 Ti–Br. It had 1 of its 4 ligands, and took 3 from other atoms.", "r²SCAN+rVV10": 3.22, "RPBE": 0.39, "rev-vdW-DF2": 2.79, "HSE06": 1.91}], "agreement": {"margin": 0.03, "all methods": {"on_each_member's_sign": {"agree": 3, "disagree": 0}, "on_each_pair's_order": {"agree": 3, "disagree": 0}}, "RPBE against r²SCAN+rVV10": {"on_each_member's_sign": {"agree": 3, "disagree": 0}, "on_each_pair's_order": {"agree": 3, "disagree": 0}, "mean_difference": -2.55, "mean_absolute_difference_as_percent_of_the_mean_size": 80.5, "mean_absolute_difference_in_changes_between_members_as_percent_of_their_mean_size": 36.1}, "rev-vdW-DF2 against r²SCAN+rVV10": {"on_each_member's_sign": {"agree": 3, "disagree": 0}, "on_each_pair's_order": {"agree": 3, "disagree": 0}, "mean_difference": -0.503, "mean_absolute_difference_as_percent_of_the_mean_size": 15.9, "mean_absolute_difference_in_changes_between_members_as_percent_of_their_mean_size": 25.2}, "HSE06 against r²SCAN+rVV10": {"on_each_member's_sign": {"agree": 3, "disagree": 0}, "on_each_pair's_order": {"agree": 3, "disagree": 0}, "mean_difference": -1.08, "mean_absolute_difference_as_percent_of_the_mean_size": 34.0, "mean_absolute_difference_in_changes_between_members_as_percent_of_their_mean_size": 40.3}}}, {"quantity": "the energy to take off H₂O(g), in eV", "methods_and_checks": ["r²SCAN+rVV10. Each value is one local removal from the lowest structure that a search found, with ligands from within 5 Å. What stays behind was only relaxed, so a value is an upper bound, and can jump by several eV between members with the atom that was within reach and how well its hole heals. All the methods share those structures, so their agreement doesn't make such a jump a trend in etching. None has been checked against a measurement. RPBE, rev-vdW-DF2 and HSE06 are single points on the r²SCAN+rVV10 structures and lattice, and of those only rev-vdW-DF2 has dispersion. The cell keeps the untreated lattice, so a modified layer can be strained. Energies have no zero-point, thermal or spin–orbit terms, and none is a barrier."], "members": [{"member": "F", "note": "Bonds cut: none. It had 2 of its 2 ligands already.", "r²SCAN+rVV10": 0.87, "RPBE": 0.42, "rev-vdW-DF2": 0.81, "HSE06": 0.66}, {"member": "Cl", "note": "Bonds cut: 2 Ti–O and 1 Cl–H. It had 1 of its 2 ligands, and took 1 from other atoms.", "r²SCAN+rVV10": 0.68, "RPBE": 0.39, "rev-vdW-DF2": 0.59, "HSE06": 0.58}, {"member": "Br", "note": "Bonds cut: 2 Ti–O and 1 Br–H. It had 1 of its 2 ligands, and took 1 from other atoms.", "r²SCAN+rVV10": 0.76, "RPBE": 0.53, "rev-vdW-DF2": 0.67, "HSE06": 0.68}], "agreement": {"margin": 0.03, "all methods": {"on_each_member's_sign": {"agree": 3, "disagree": 0}, "on_each_pair's_order": {"agree": 1, "disagree": 1, "too_close_to_tell": 1}}, "RPBE against r²SCAN+rVV10": {"on_each_member's_sign": {"agree": 3, "disagree": 0}, "on_each_pair's_order": {"agree": 1, "disagree": 1, "too_close_to_tell": 1}, "mean_difference": -0.323, "mean_absolute_difference_as_percent_of_the_mean_size": 42.0, "mean_absolute_difference_in_changes_between_members_as_percent_of_their_mean_size": 115.8}, "rev-vdW-DF2 against r²SCAN+rVV10": {"on_each_member's_sign": {"agree": 3, "disagree": 0}, "on_each_pair's_order": {"agree": 3, "disagree": 0}, "mean_difference": -0.08, "mean_absolute_difference_as_percent_of_the_mean_size": 10.4, "mean_absolute_difference_in_changes_between_members_as_percent_of_their_mean_size": 15.8}, "HSE06 against r²SCAN+rVV10": {"on_each_member's_sign": {"agree": 3, "disagree": 0}, "on_each_pair's_order": {"agree": 2, "disagree": 0, "too_close_to_tell": 1}, "mean_difference": -0.13, "mean_absolute_difference_as_percent_of_the_mean_size": 16.9, "mean_absolute_difference_in_changes_between_members_as_percent_of_their_mean_size": 68.4}}}]}